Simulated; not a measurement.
{"series": "Wet etching by F⁻, with 3 further water molecules: SiF₃ bound to a glass's dopant through O", "what_changes": "the group that leaves", "about": "These values are gathered from the members' own records, and the series may have further members that aren't given here. A pair of members is compared in the methods that have both. The methods disagree on it if two put it in opposite orders, each by more than any stated margin, and it's otherwise too close to tell if one is within that margin. Signs are counted likewise. A percentage is null where the mean size is within the margin. Agreement between methods doesn't show that they're right.", "quantities": [{"quantity": "the free-energy barrier at 25 °C, in kJ/mol, as the largest rise from the separate reactants, their complex or an intermediate", "methods_and_checks": ["Each cluster is a free molecule, whose name gives the bond that breaks after a dash, or as atoms 1 and 2 of its SMILES, and one step's rate isn't a film's etch rate. The functionals' values are def2-TZVPD single points by PySCF 2.15.1, in SMD water unless another continuum is named, on B3LYP-D4's structures, which a learned potential proposed, and with B3LYP-D4's vibrations. Any CCSD(T) is Psi4 1.11's DLPNO, with MP2's correction to the basis limit and ωB97M-V's solvation. The separate reactants are the cluster alone, and the etchant with its waters, each at 1 mol/L but for water, which is pure. Every method's barrier is along the path whose top is the lowest found by ωB97M-V, though it may start from a minimum beside that path, and every method's highest free energy is on that same path, which needn't be the lowest by the other methods. These calculations missed their check against measurements. ωB97M-V's barriers are 13 kJ/mol (17%) off on average for molecules in water, and order 49 of 53 clearly different pairs rightly, but its differences are about as far off as the measured ones are large. Against films' etch rates it's 27 kJ/mol (30%) off for Si, Ge and their compounds, and 44 (54%) too low for metals' oxides. It orders only 24 of 35 clear pairs of films rightly, and wrongly makes nitride faster than silica in dilute HF, and Ge slower than Si in H₂O₂."], "members": [{"member": "SiF₃–OSi(OH)₃", "note": "Associative.", "ωB97M-V": 42.2, "PBE0-D3(BJ)": 42.9, "r²SCAN-D4": 31.6, "LC-ωPBE-D3(BJ)": 37.9, "CCSD(T)": 57.0, "ωB97M-V in C-PCM": 49.3}, {"member": "SiF₃–OB(OH)₂", "note": "Associative.", "ωB97M-V": 38.0, "PBE0-D3(BJ)": 35.3, "r²SCAN-D4": 25.5, "LC-ωPBE-D3(BJ)": 31.3, "CCSD(T)": 51.2, "ωB97M-V in C-PCM": 43.0}, {"member": "SiF₃–OB(OH)₃⁻", "note": "Associative. Its record lists a doubt.", "ωB97M-V": 49.5, "PBE0-D3(BJ)": 49.1, "r²SCAN-D4": 35.1, "LC-ωPBE-D3(BJ)": 50.7, "ωB97M-V in C-PCM": 51.9}, {"member": "SiF₃–OPO(OH)₂", "note": "Associative.", "ωB97M-V": 37.2, "PBE0-D3(BJ)": 32.6, "r²SCAN-D4": 30.0, "LC-ωPBE-D3(BJ)": 36.8, "ωB97M-V in C-PCM": 37.5}, {"member": "SiF₃–OAs(OH)₂", "note": "Associative.", "ωB97M-V": 39.9, "PBE0-D3(BJ)": 36.2, "r²SCAN-D4": 26.0, "LC-ωPBE-D3(BJ)": 33.7, "ωB97M-V in C-PCM": 46.2}, {"member": "SiF₃–OGe(OH)₃", "note": "Associative.", "ωB97M-V": 40.4, "PBE0-D3(BJ)": 40.4, "r²SCAN-D4": 29.0, "LC-ωPBE-D3(BJ)": 35.6, "ωB97M-V in C-PCM": 49.8}, {"member": "SiF₃–OSO₂OH", "note": "Associative.", "ωB97M-V": 20.9, "PBE0-D3(BJ)": 23.1, "r²SCAN-D4": 20.2, "LC-ωPBE-D3(BJ)": 25.3, "ωB97M-V in C-PCM": 17.9}], "agreement": {"margin": 4.0, "all methods": {"on_each_member's_sign": {"agree": 7, "disagree": 0}, "on_each_pair's_order": {"agree": 10, "disagree": 1, "too_close_to_tell": 10}}, "PBE0-D3(BJ) against ωB97M-V": {"on_each_member's_sign": {"agree": 7, "disagree": 0}, "on_each_pair's_order": {"agree": 13, "disagree": 0, "too_close_to_tell": 8}, "mean_difference": -1.21, "mean_absolute_difference_as_percent_of_the_mean_size": 5.3, "mean_absolute_difference_in_changes_between_members_as_percent_of_their_mean_size": 32.5}, "r²SCAN-D4 against ωB97M-V": {"on_each_member's_sign": {"agree": 7, "disagree": 0}, "on_each_pair's_order": {"agree": 11, "disagree": 0, "too_close_to_tell": 10}, "mean_difference": -10.1, "mean_absolute_difference_as_percent_of_the_mean_size": 26.4, "mean_absolute_difference_in_changes_between_members_as_percent_of_their_mean_size": 57.4}, "LC-ωPBE-D3(BJ) against ωB97M-V": {"on_each_member's_sign": {"agree": 7, "disagree": 0}, "on_each_pair's_order": {"agree": 12, "disagree": 0, "too_close_to_tell": 9}, "mean_difference": -2.4, "mean_absolute_difference_as_percent_of_the_mean_size": 10.4, "mean_absolute_difference_in_changes_between_members_as_percent_of_their_mean_size": 53.5}, "ωB97M-V in C-PCM against ωB97M-V": {"on_each_member's_sign": {"agree": 7, "disagree": 0}, "on_each_pair's_order": {"agree": 11, "disagree": 0, "too_close_to_tell": 10}, "mean_difference": 3.93, "mean_absolute_difference_as_percent_of_the_mean_size": 12.5, "mean_absolute_difference_in_changes_between_members_as_percent_of_their_mean_size": 55.7}, "CCSD(T) against ωB97M-V": {"on_each_member's_sign": {"agree": 2, "disagree": 0}, "on_each_pair's_order": {"agree": 1, "disagree": 0}, "mean_difference": 14.0, "mean_absolute_difference_as_percent_of_the_mean_size": 34.9, "mean_absolute_difference_in_changes_between_members_as_percent_of_their_mean_size": 38.1}}}, {"quantity": "the path's highest free energy above the separate reactants at 25 °C, in kJ/mol", "methods_and_checks": ["Each cluster is a free molecule, whose name gives the bond that breaks after a dash, or as atoms 1 and 2 of its SMILES, and one step's rate isn't a film's etch rate. The functionals' values are def2-TZVPD single points by PySCF 2.15.1, in SMD water unless another continuum is named, on B3LYP-D4's structures, which a learned potential proposed, and with B3LYP-D4's vibrations. Any CCSD(T) is Psi4 1.11's DLPNO, with MP2's correction to the basis limit and ωB97M-V's solvation. The separate reactants are the cluster alone, and the etchant with its waters, each at 1 mol/L but for water, which is pure. Every method's barrier is along the path whose top is the lowest found by ωB97M-V, though it may start from a minimum beside that path, and every method's highest free energy is on that same path, which needn't be the lowest by the other methods. These calculations missed their check against measurements. ωB97M-V's barriers are 13 kJ/mol (17%) off on average for molecules in water, and order 49 of 53 clearly different pairs rightly, but its differences are about as far off as the measured ones are large. Against films' etch rates it's 27 kJ/mol (30%) off for Si, Ge and their compounds, and 44 (54%) too low for metals' oxides. It orders only 24 of 35 clear pairs of films rightly, and wrongly makes nitride faster than silica in dilute HF, and Ge slower than Si in H₂O₂."], "members": [{"member": "SiF₃–OSi(OH)₃", "ωB97M-V": 9.0, "PBE0-D3(BJ)": 4.9, "r²SCAN-D4": -1.7, "LC-ωPBE-D3(BJ)": 11.7, "CCSD(T)": 20.3, "ωB97M-V in C-PCM": 6.2}, {"member": "SiF₃–OB(OH)₂", "ωB97M-V": 21.8, "PBE0-D3(BJ)": 20.6, "r²SCAN-D4": 14.6, "LC-ωPBE-D3(BJ)": 26.1, "CCSD(T)": 24.3, "ωB97M-V in C-PCM": 19.3}, {"member": "SiF₃–OB(OH)₃⁻", "ωB97M-V": 47.0, "PBE0-D3(BJ)": 49.1, "r²SCAN-D4": 34.1, "LC-ωPBE-D3(BJ)": 50.7, "ωB97M-V in C-PCM": 44.7}, {"member": "SiF₃–OPO(OH)₂", "ωB97M-V": -23.8, "PBE0-D3(BJ)": -27.8, "r²SCAN-D4": -31.7, "LC-ωPBE-D3(BJ)": -21.0, "ωB97M-V in C-PCM": -28.5}, {"member": "SiF₃–OAs(OH)₂", "ωB97M-V": 22.2, "PBE0-D3(BJ)": 23.1, "r²SCAN-D4": 15.0, "LC-ωPBE-D3(BJ)": 27.2, "ωB97M-V in C-PCM": 11.8}, {"member": "SiF₃–OGe(OH)₃", "ωB97M-V": 13.6, "PBE0-D3(BJ)": 9.5, "r²SCAN-D4": 2.2, "LC-ωPBE-D3(BJ)": 18.3, "ωB97M-V in C-PCM": 5.2}, {"member": "SiF₃–OSO₂OH", "ωB97M-V": -70.9, "PBE0-D3(BJ)": -72.5, "r²SCAN-D4": -78.5, "LC-ωPBE-D3(BJ)": -65.1, "ωB97M-V in C-PCM": -73.8}], "agreement": {"margin": 4.0, "all methods": {"on_each_member's_sign": {"agree": 5, "disagree": 0, "too_close_to_tell": 2}, "on_each_pair's_order": {"agree": 18, "disagree": 0, "too_close_to_tell": 3}}, "PBE0-D3(BJ) against ωB97M-V": {"on_each_member's_sign": {"agree": 7, "disagree": 0}, "on_each_pair's_order": {"agree": 20, "disagree": 0, "too_close_to_tell": 1}, "mean_difference": -1.71, "mean_absolute_difference_as_percent_of_the_mean_size": 8.6, "mean_absolute_difference_in_changes_between_members_as_percent_of_their_mean_size": 6.8}, "r²SCAN-D4 against ωB97M-V": {"on_each_member's_sign": {"agree": 5, "disagree": 0, "too_close_to_tell": 2}, "on_each_pair's_order": {"agree": 19, "disagree": 0, "too_close_to_tell": 2}, "mean_difference": -9.27, "mean_absolute_difference_as_percent_of_the_mean_size": 31.2, "mean_absolute_difference_in_changes_between_members_as_percent_of_their_mean_size": 6.2}, "LC-ωPBE-D3(BJ) against ωB97M-V": {"on_each_member's_sign": {"agree": 7, "disagree": 0}, "on_each_pair's_order": {"agree": 20, "disagree": 0, "too_close_to_tell": 1}, "mean_difference": 4.14, "mean_absolute_difference_as_percent_of_the_mean_size": 13.9, "mean_absolute_difference_in_changes_between_members_as_percent_of_their_mean_size": 3.2}, "ωB97M-V in C-PCM against ωB97M-V": {"on_each_member's_sign": {"agree": 7, "disagree": 0}, "on_each_pair's_order": {"agree": 19, "disagree": 0, "too_close_to_tell": 2}, "mean_difference": -4.86, "mean_absolute_difference_as_percent_of_the_mean_size": 16.3, "mean_absolute_difference_in_changes_between_members_as_percent_of_their_mean_size": 8.3}, "CCSD(T) against ωB97M-V": {"on_each_member's_sign": {"agree": 2, "disagree": 0}, "on_each_pair's_order": {"agree": 0, "disagree": 0, "too_close_to_tell": 1}, "mean_difference": 6.9, "mean_absolute_difference_as_percent_of_the_mean_size": 44.8, "mean_absolute_difference_in_changes_between_members_as_percent_of_their_mean_size": 68.8}}}]}